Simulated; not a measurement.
{"formula": "Co2Pt7", "space_group": "Fmmm", "property": "phonon spectrum", "method": {"name": "harmonic phonons by finite displacements in r²SCAN", "program": "The DFT code for the forces and phonopy 4.13 for the interpolation, with our own scripts for the force constants and sums", "known_error": "Our tests against measurement had no spectrum whose electrons changed their state."}, "notes": ["Wavevectors q are in the reciprocal axes of the conventional cell. After ≡ comes the shortest equivalent one.", "The values leave out spin–orbit coupling.", "The remaining notes are on the crystal's structure and ground state.", "r²SCAN can give a metal moments that are too large, or that the real one lacks, and can choose the wrong order."], "caution": "Some of these results are doubtful; see the notes after them.", "values": {"has_imaginary_modes": null, "highest_frequency_cm-1": null, "mean_frequency_cm-1": null, "zero_point_energy_meV_per_atom": null, "vibrational_entropy_J_per_K_mol_atoms": null, "isochoric_heat_capacity_J_per_K_mol_atoms": null}, "structure": {"cell": {"a": 3.855, "b": 11.635, "c": 11.658}, "sites": [["Co", "8h", 0, 0.3316, 0], ["Pt", "4a", 0, 0, 0], ["Pt", "8i", 0, 0, 0.3358], ["Pt", "16m", 0, 0.1696, 0.159]], "relaxed_in": "r²SCAN", "starting_structure": "a guess, made by putting other elements into another crystal's structure, and relaxing or resizing it with learned potentials"}, "ground_state": {"method": "r²SCAN", "program": "dft", "energy_above_hull_meV_per_atom": 0, "magnetic_order": "ferromagnetic"}, "notes_on_the_results": {"notes": ["The spectrum isn't settled, since shifts of the atoms by about 0.003 Å changed the energy or the moments by more than harmonic forces allow.", "So the following numbers, which the forces give all the same, don't count as values. They may be far off, and show neither that the crystal is stable nor that it would distort. They were found by frozen waves at 10 distinct wavevectors, interpolated by phonopy from a superlattice that is at least 16 Å across. The lowest mode is 356i cm⁻¹ at the zone-boundary point q = (0, 0, 1).", "At Γ the optical modes are at 82, 92, 94, 98, 99, 100, 117, 131, 135, 137, 141, 147, 156, 159, 160, 160, 162, 166, 179, 179, 190, 194, 199 and 219 cm⁻¹. The whole spectrum's top is 240 cm⁻¹.", "On the zone's boundary, where a wave doubles the cell, the lowest mode at each point is 356i cm⁻¹ at q = (0, 0, 1), 245i cm⁻¹ at q = (1/2, 1/2, 1/2), 57 cm⁻¹ at q = (0, 1, 0) and 63 cm⁻¹ at q = (1, 0, 0) ≡ (0, 1, 1).", "With every imaginary mode, which is 4.9% of all, taken as a real one of the same size, the sums over the zone give a mean frequency of 139 cm⁻¹, a zero-point energy of 25.8 meV per atom, and at 298 K an entropy of 37.5 and a heat capacity of 23.9 J/(K·mol of atoms)."]}, "run_times": {"this_property": ["r²SCAN single point, 50 runs (spin-polarised): from 29 s (9 atoms, 648 k-points) to 23 min (27 atoms, 6×6×6 k-mesh) on 16 vCPUs, summing to 6.1 h.", "r²SCAN single point, 26 runs (54 atoms, 108 k-points, spin-polarised): 9.2 to 32 min each on 32 vCPUs, summing to 9.2 h.", "phonopy, phonon spectrum and thermal properties from given force constants (9 atoms): 2 s on 4 vCPUs (AMD EPYC).", "Together these used 393 vCPU-hours."]}}